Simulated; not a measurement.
{"title": "Diffusion of I through IrSi, as an interstitial", "series": ["I in silicides, between the sites", "Light impurities in IrSi, between the sites"], "method": "Plane-wave PAW DFT in VASP 6.6.1, in a neutral periodic cell of the ideal crystal, of fixed size, with no spin–orbit coupling. The supercells have no spin, though PBEsol tested the guest's main structures for a moment. The learned potentials PET-OMat-S 1.0 and PET-MAD-S 1.6 proposed structures and shaped the optimiser's steps, and give none of the values. r²SCAN relaxed them with quicker settings: a coarse 2×2×2 k-mesh, a smearing of 0.2 eV, a cutoff of 400 eV, and softer PAW datasets, some with fewer semicore shells. Those also gave the guest's force constants, by central differences with the host held still. Its final energies are single points at 500 eV, with the recommended or harder datasets, on a 5×5×5 mesh in the coarse mesh's density (Harris's energy), extrapolated from a smearing of 0.1 eV to none. For those each structure was given any symmetry that it had within 0.1 Å, and stretched to those datasets' lattice, which was relaxed at 800 eV. r²SCAN+rVV10, PBEsol and RPBE gave single points at those structures on the coarse mesh, stretched to each one's own lattice (for r²SCAN+rVV10 only to first order, by the pressure), and take r²SCAN's correction for the mesh and its force constants. Each relaxed its own gases and elements.", "search": "Between them the potentials found 83 forms and tried 281 paths. r²SCAN's runs on those that could matter numbered 105 for single points, 6 for relaxations and 5 for searches for saddles. Each new saddle that converged was followed down to its ends. Twenty random cases were searched again, harder and from another seed but with the same potentials. They gave no path that was over 0.02 eV (1%) lower. The guest may push out a host atom that stays near, but the crystal has no other defect. In a real film, grain boundaries are often much faster than the lattice.", "definitions": "A migration barrier is the highest saddle of the lowest path found on which the guest can travel without end in those directions, over its lowest form. Directions are on the conventional cell's three axes. The diffusivity is a lone interstitial's, from harmonic transition-state theory for each hop found, summed over the crystal's network of them. It counts only the guest's own vibrations, and leaves out the host's, tunnelling, recrossing, expansion, melting and changes of phase. The theory fails where a barrier is under a few kT, and an error of 0.1 eV is 0.75 decades at 400 °C. The activation energy and D₀ are those of the tangent to ln D against 1/kT. The permeability is the interstitials' steady flux times a film's thickness, with 1 bar of each named gas on one side and no guest on the other. It assumes a dilute solution, surfaces in equilibrium with the gases, and that no compound of the guest forms, so under a reactive gas it's only a coefficient, to be scaled down to the guest's real activity. A relaxation volume is the defect's swelling of the crystal at a fixed shape: the rise in the cell's pressure times its volume, over the bulk modulus for an even scaling of the perfect crystal. A free crystal's can differ much where the crystal is anisotropic or its atoms shift under pressure, and a small one even in sign. The strain energy is roughly what the even swelling would release, and hasn't been taken off.", "known_errors": "We found no sound measurement for this sort of guest and host, so these values are unchecked. In tests, a still finer mesh moved barriers by up to 0.04 eV (3%) in eight cases, harder datasets at 600 eV by up to 0.01 eV (1%) in six, and a self-consistent density by as much in five. The fine mesh's own correction can be 0.2 eV (about 10%), so the path that the coarse one chose may not be quite the lowest. The cell's size wasn't tested. Relaxation volumes come from the coarse mesh, and were up to 12% off for five interstitials, and probably about 20% for copper's vacancy, though one doubtful test gave 50%. A hop that seemed to lie well under the highest had only one single point, which can miss its top.", "doubts": ["Some of these results are doubtful; see the notes after them."], "host": {"name": "IrSi", "structure": "MnP type", "space_group": "Pnma (62)", "r²SCAN lattice constants, Å": [5.548, 3.262, 6.273], "r²SCAN bulk modulus, under a uniform stretch with no relaxation, GPa": 263, "supercell": "96 sites, about 12 Å or more from their images", "formation energy, eV per atom": {"r²SCAN": -0.74, "r²SCAN+rVV10": -0.74, "PBEsol": -0.74, "RPBE": -0.68}, "r²SCAN mean Bader charges, e": {"Ir": -1.24, "Si": 1.24}}, "traps": "In r²SCAN, the Ir vacancy binds this guest by 2.06 eV. In r²SCAN, the Si vacancy binds this guest by 5.25 eV. With vacancies in equilibrium, r²SCAN has at most about 10^-13 of the guests as interstitials at 400 °C. So a measured diffusivity would be that much lower, unless the guest moves faster with vacancies, which wasn't calculated. Such traps lower the effective diffusivity, but not the steady permeation by interstitials.", "values": {"migration barrier within the (1 0 0) plane, eV": {"static": {"r²SCAN": 3.03, "r²SCAN+rVV10": 3.08, "PBEsol": 2.58, "RPBE": 2.52}, "with zero-point energies": {"r²SCAN": 3.02, "r²SCAN+rVV10": 3.08, "PBEsol": 2.56, "RPBE": 2.51}}, "migration barrier in all three dimensions, eV": {"static": {"r²SCAN": 3.2, "r²SCAN+rVV10": 3.25, "PBEsol": 2.74, "RPBE": 2.68}, "with zero-point energies": {"r²SCAN": 3.18, "r²SCAN+rVV10": 3.24, "PBEsol": 2.73, "RPBE": 2.67}}, "agreement": "r²SCAN, r²SCAN+rVV10, PBEsol and RPBE put the lowest static barrier from 2.52 to 3.08 eV, a spread of 18% of r²SCAN's value.", "diffusivity in the fastest direction": {"direction, in r²SCAN at 400 °C": "along [0 0 1]", "log₁₀ D, with D in m²/s": {"100 °C": {"r²SCAN": -47.4, "r²SCAN+rVV10": -48.2, "PBEsol": -41.4, "RPBE": -40.8}, "400 °C": {"r²SCAN": -29.4, "r²SCAN+rVV10": -29.7, "PBEsol": -26.1, "RPBE": -25.8}, "800 °C": {"r²SCAN": -21.1, "r²SCAN+rVV10": -21.3, "PBEsol": -19.0, "RPBE": -18.9}}, "activation energy at 400 °C, eV": {"r²SCAN": 2.98, "r²SCAN+rVV10": 3.04, "PBEsol": 2.54, "RPBE": 2.49}, "log₁₀ D₀ at 400 °C, with D₀ in m²/s": {"r²SCAN": -7.0, "r²SCAN+rVV10": -7.0, "PBEsol": -7.1, "RPBE": -7.2}}, "diffusivity in the slowest direction": {"direction, in r²SCAN at 400 °C": "along [1 0 0]", "log₁₀ D, with D in m²/s": {"100 °C": {"r²SCAN": -49.5, "r²SCAN+rVV10": -50.3, "PBEsol": -43.9, "RPBE": -42.8}, "400 °C": {"r²SCAN": -30.4, "r²SCAN+rVV10": -30.7, "PBEsol": -27.4, "RPBE": -26.7}, "800 °C": {"r²SCAN": -21.6, "r²SCAN+rVV10": -21.8, "PBEsol": -19.7, "RPBE": -19.4}}, "activation energy at 400 °C, eV": {"r²SCAN": 3.17, "r²SCAN+rVV10": 3.23, "PBEsol": 2.74, "RPBE": 2.66}, "log₁₀ D₀ at 400 °C, with D₀ in m²/s": {"r²SCAN": -6.6, "r²SCAN+rVV10": -6.6, "PBEsol": -6.8, "RPBE": -6.7}}, "log₁₀ of the permeability in the fastest direction, in atoms m⁻¹ s⁻¹": {"under I₂": {"100 °C": {"r²SCAN": -103.0, "r²SCAN+rVV10": -101.6, "PBEsol": -94.5, "RPBE": -97.0}, "400 °C": {"r²SCAN": -49.5, "r²SCAN+rVV10": -48.7, "PBEsol": -44.8, "RPBE": -46.2}, "800 °C": {"r²SCAN": -24.6, "r²SCAN+rVV10": -24.1, "PBEsol": -21.7, "RPBE": -22.6}}, "under HI and H₂": {"100 °C": {"r²SCAN": -104.7, "r²SCAN+rVV10": -103.2, "PBEsol": -96.3, "RPBE": -98.2}, "400 °C": {"r²SCAN": -50.6, "r²SCAN+rVV10": -49.8, "PBEsol": -46.0, "RPBE": -47.0}, "800 °C": {"r²SCAN": -25.5, "r²SCAN+rVV10": -24.9, "PBEsol": -22.6, "RPBE": -23.3}}}}, "the lowest form, in r²SCAN": {"form": "The guest is on a site of Si, 0.14 Å from its centre. An atom of Si (4.6 Å from the guest) lies off the sites, or shares one.", "guest's nearest atoms' distances, Å": {"Ir": [2.58, 2.59, 2.61, 2.68, 2.74, 2.76], "Si": [2.92, 3.0, 3.32]}, "guest's Bader charge, e": 0.3, "guest's Bader volume, Å³": 18.7, "quanta of the guest's vibrations, meV": [20, 23, 24], "relaxation volume, Å³": 26.3, "strain energy of the fixed cell, eV": 0.42, "atoms around the guest (x y z from it, Å)": "Ir -1.00 -1.89 1.44; Ir -1.04 1.94 1.36; Ir 1.79 -0.03 -1.90; Ir -1.07 0.13 -2.46; Ir 1.91 -1.70 0.96; Ir 1.77 2.00 0.70; Si -2.11 1.78 -0.95; Si -2.25 -1.63 -1.14; Si 0.03 -3.32 -0.15; Si 2.75 0.34 1.99; Si -0.01 3.45 -0.20"}, "the highest saddle for travel within the (1 0 0) plane, in r²SCAN": {"on a hop in which": "an atom of Ir moves 1.38 Å, the guest moves 1.14 Å and an atom of Si moves 1.07 Å", "form": "The guest lies 1.14 Å from the nearest site, which is one of Si. Sites with no atom of their own within 0.7 Å: Si (1.1 Å from the guest), Ir (1.3 Å from the guest). An atom of Ir (2.4 Å from the guest) lies off the sites, or shares one. An atom of Si (2.6 Å from the guest) lies off the sites, or shares one.", "guest's nearest atoms' distances, Å": {"Ir": [2.42, 2.45], "Si": [2.49, 2.63, 2.87, 3.01, 3.05]}, "guest's Bader charge, e": 0.05, "guest's Bader volume, Å³": 20.1, "quanta of the guest's vibrations, meV": [20, 26, 28], "relaxation volume, Å³": 32.7, "strain energy of the fixed cell, eV": 0.64, "atoms around the guest (x y z from it, Å)": "Ir -1.30 1.32 1.55; Ir 2.29 0.02 0.86; Si -1.73 -1.75 -0.32; Si 0.47 0.21 -2.58; Si -1.66 2.28 -0.53; Si 1.20 -1.62 2.24; Si 1.16 1.78 2.18; Ir -0.67 -1.80 -2.61; Ir 2.12 -1.54 -1.99; Si 0.44 -3.17 -1.01; Ir -3.41 -0.10 0.64"}, "the highest saddle for travel in all three dimensions, in r²SCAN": {"on a hop in which": "an atom of Ir moves 1.95 Å", "form": "The guest lies 1.12 Å from the nearest site, which is one of Si. Sites with no atom of their own within 0.7 Å: Si (1.1 Å from the guest), Ir (1.3 Å from the guest). An atom of Ir (2.4 Å from the guest) lies off the sites, or shares one. An atom of Si (2.8 Å from the guest) lies off the sites, or shares one.", "guest's nearest atoms' distances, Å": {"Ir": [2.44, 2.57, 2.59, 3.13], "Si": [2.65, 2.81, 3.02, 3.1]}, "guest's Bader charge, e": 0.29, "guest's Bader volume, Å³": 19.4, "quanta of the guest's vibrations, meV": [16, 19, 29], "relaxation volume, Å³": 33.2, "strain energy of the fixed cell, eV": 0.67, "atoms around the guest (x y z from it, Å)": "Ir 0.19 2.02 1.35; Ir 2.41 0.81 0.39; Ir -0.52 -2.39 0.85; Si -1.87 0.79 -1.70; Si 0.67 -2.30 -1.46; Si 0.49 2.87 -0.77; Si -2.36 -0.84 1.82; Ir -0.58 -0.93 -2.93; Si -1.73 -2.49 -1.40; Si 1.45 0.78 2.91; Ir 2.28 -0.82 -2.34; Ir -3.30 0.75 0.27; Ir 2.30 -2.52 0.30"}, "path": {"about": "These hops can be repeated without end, with any steps between forms that differ by under 0.35 Å, which are taken to have no barrier and aren't listed. Energies here are r²SCAN's with the quicker settings, which can be 0.1 eV or more off, over form A, which is the lowest. A form with no energy wasn't fully relaxed in DFT, and its shape may be a learned potential's. A is in none of these hops, so the barrier includes their forms' height over it, and reaching them from A may cost more.", "forms": {"A": {"energy, eV": 0.0, "form": "The guest is on a site of Si, 0.14 Å from its centre. An atom of Si (4.6 Å from the guest) lies off the sites, or shares one.", "guest's nearest atoms' distances, Å": {"Ir": [2.58, 2.59, 2.61, 2.68, 2.74, 2.76], "Si": [2.92, 3.0, 3.32]}}, "B": {"energy, eV": null, "form": "The guest is on a site of Si, 0.13 Å from its centre. An atom of Si (4.7 Å from the guest) lies off the sites, or shares one.", "guest's nearest atoms' distances, Å": {"Ir": [2.59, 2.59, 2.62, 2.66, 2.73, 2.74], "Si": [2.91, 2.94, 3.33]}}, "C": {"energy, eV": null, "form": "The guest is on a site of Si, 0.14 Å from its centre. An atom of Si (3.4 Å from the guest) lies off the sites, or shares one.", "guest's nearest atoms' distances, Å": {"Ir": [2.56, 2.56, 2.63, 2.65, 2.75, 2.75], "Si": [2.86, 2.86]}}, "D": {"energy, eV": null, "form": "The guest is on a site of Si, 0.38 Å from its centre. An atom of Si (2.6 Å from the guest) lies off the sites, or shares one.", "guest's nearest atoms' distances, Å": {"Ir": [2.53, 2.59, 2.69, 2.74, 2.93, 3.06], "Si": [2.65, 2.74, 2.76, 3.19]}}, "E": {"energy, eV": null, "form": "The guest is on a site of Si, 0.27 Å from its centre. An atom of Si (2.7 Å from the guest) lies off the sites, or shares one.", "guest's nearest atoms' distances, Å": {"Ir": [2.53, 2.57, 2.65, 2.66, 2.94, 2.96], "Si": [2.65, 2.81, 2.87]}}, "F": {"energy, eV": null, "form": "The guest lies 0.94 Å from the nearest site, which is one of Si. Sites with no atom of their own within 0.7 Å: Si (0.9 Å from the guest), Ir (1.6 Å from the guest). An atom of Ir (2.4 Å from the guest) lies off the sites, or shares one. An atom of Si (2.6 Å from the guest) lies off the sites, or shares one.", "guest's nearest atoms' distances, Å": {"Ir": [2.43, 2.43, 3.1], "Si": [2.51, 2.61, 2.87, 3.04]}}, "G": {"energy, eV": null, "form": "The guest is on a site of Ir, 0.44 Å from its centre. Site with no atom of its own within 0.7 Å: Si (2.8 Å from the guest). An atom of Ir (2.6 Å from the guest) lies off the sites, or shares one. An atom of Si (3.3 Å from the guest) lies off the sites, or shares one.", "guest's nearest atoms' distances, Å": {"Si": [2.56, 2.67, 2.76, 2.81, 2.92, 3.31], "Ir": [2.56, 2.57, 3.09]}}, "H": {"energy, eV": null, "form": "The guest is on a site of Ir, 0.69 Å from its centre. Sites with no atom of their own within 0.7 Å: Si (1.9 Å from the guest), Si (2.7 Å from the guest). An atom of Ir (2.7 Å from the guest) lies off the sites, or shares one. An atom of Si (3.1 Å from the guest) lies off the sites, or shares one. An atom of Si (3.2 Å from the guest) lies off the sites, or shares one.", "guest's nearest atoms' distances, Å": {"Ir": [2.58, 2.68, 2.92, 2.92], "Si": [2.73, 2.79, 2.99, 3.13, 3.2, 3.28]}}, "I": {"energy, eV": null, "form": "The guest is on a site of Si, 0.57 Å from its centre. An atom of Si (2.6 Å from the guest) lies off the sites, or shares one.", "guest's nearest atoms' distances, Å": {"Ir": [2.44, 2.56, 2.57, 2.84, 2.88, 3.11], "Si": [2.63, 2.88, 3.15]}}, "J": {"energy, eV": null, "form": "The guest is on a site of Si, 0.54 Å from its centre. An atom of Si (2.6 Å from the guest) lies off the sites, or shares one.", "guest's nearest atoms' distances, Å": {"Ir": [2.44, 2.58, 2.58, 2.8, 3.0, 3.0], "Si": [2.65, 2.81, 3.04, 3.06]}}, "K": {"energy, eV": null, "form": "The guest is on a site of Si, 0.13 Å from its centre. Site with no atom of its own within 0.7 Å: Ir (5.3 Å from the guest). An atom of Si (3.9 Å from the guest) lies off the sites, or shares one. An atom of Ir (5.8 Å from the guest) lies off the sites, or shares one.", "guest's nearest atoms' distances, Å": {"Ir": [2.61, 2.62, 2.64, 2.65, 2.65, 2.66], "Si": [2.95, 3.0, 3.34, 3.39]}}, "L": {"energy, eV": null, "form": "The guest is on a site of Si, 0.17 Å from its centre. An atom of Si (4.4 Å from the guest) lies off the sites, or shares one.", "guest's nearest atoms' distances, Å": {"Ir": [2.59, 2.61, 2.64, 2.64, 2.64, 2.72], "Si": [2.84, 2.95, 3.32, 3.35]}}, "M": {"energy, eV": null, "form": "The guest is on a site of Si, 0.1 Å from its centre. Site with no atom of its own within 0.7 Å: Si (2.7 Å from the guest). An atom of Si (3.0 Å from the guest) lies off the sites, or shares one. An atom of Si (3.8 Å from the guest) lies off the sites, or shares one.", "guest's nearest atoms' distances, Å": {"Ir": [2.59, 2.62, 2.67, 2.68, 2.69, 2.71], "Si": [2.92, 3.04, 3.36, 3.36]}}}, "hops": [{"from": "B", "to": "C", "top, eV": null, "note": "No saddle was shown to join these forms. The path is a learned potential's or a straight one, which DFT checked only by single points."}, {"from": "C", "to": "D", "top, eV": null, "note": "No saddle was shown to join these forms. The path is a learned potential's or a straight one, which DFT checked only by single points."}, {"from": "E", "to": "F", "in which": "an atom of Si moves 0.9 Å, an atom of Ir moves 0.88 Å and the guest moves 0.76 Å", "top, eV": 2.9}, {"from": "F", "to": "G", "in which": "an atom of Ir moves 1.38 Å, the guest moves 1.14 Å and an atom of Si moves 1.07 Å", "top, eV": 3.01}, {"from": "G", "to": "H", "top, eV": null, "note": "No saddle was shown to join these forms. The path is a learned potential's or a straight one, which DFT checked only by single points."}, {"from": "H", "to": "I", "in which": "an atom of Ir moves 1.9 Å and the guest moves 1.69 Å", "top, eV": 2.91}, {"from": "J", "to": "K", "top, eV": null, "note": "No saddle was shown to join these forms. The path is a learned potential's or a straight one, which DFT checked only by single points."}, {"from": "K", "to": "L", "top, eV": null, "note": "No saddle was shown to join these forms. The path is a learned potential's or a straight one, which DFT checked only by single points."}, {"from": "L", "to": "M", "top, eV": null, "note": "No saddle was shown to join these forms. The path is a learned potential's or a straight one, which DFT checked only by single points."}, {"from": "M", "to": "L", "top, eV": null, "note": "No saddle was shown to join these forms. The path is a learned potential's or a straight one, which DFT checked only by single points."}, {"from": "L", "to": "K", "top, eV": null, "note": "No saddle was shown to join these forms. The path is a learned potential's or a straight one, which DFT checked only by single points."}, {"from": "K", "to": "J", "top, eV": null, "note": "No saddle was shown to join these forms. The path is a learned potential's or a straight one, which DFT checked only by single points."}, {"from": "I", "to": "H", "in which": "an atom of Ir moves 1.9 Å and the guest moves 1.69 Å", "top, eV": 2.91}, {"from": "H", "to": "G", "top, eV": null, "note": "No saddle was shown to join these forms. The path is a learned potential's or a straight one, which DFT checked only by single points."}, {"from": "G", "to": "F", "in which": "an atom of Ir moves 1.38 Å, the guest moves 1.14 Å and an atom of Si moves 1.07 Å", "top, eV": 3.01}, {"from": "F", "to": "E", "in which": "an atom of Si moves 0.9 Å, an atom of Ir moves 0.88 Å and the guest moves 0.76 Å", "top, eV": 2.9}, {"from": "D", "to": "C", "top, eV": null, "note": "No saddle was shown to join these forms. The path is a learned potential's or a straight one, which DFT checked only by single points."}, {"from": "C", "to": "B", "top, eV": null, "note": "No saddle was shown to join these forms. The path is a learned potential's or a straight one, which DFT checked only by single points."}]}, "notes_on_the_results": {"doubts": ["In the lowest interstitial at least one of the host's atoms has left its own site, which may take a high barrier. The values assume that such an atom stays near, though it may go off altogether and leave the guest with a vacancy.", "The fixed cell holds 0.42 eV of strain with the lowest interstitial, and in a larger one its energy would probably be lower by half of that or more.", "The fixed cell holds 0.64 eV of strain with the highest saddle, and in a larger one its energy would probably be lower by half of that or more.", "The fixed cell holds 0.67 eV of strain with the highest saddle of a further direction, and in a larger one its energy would probably be lower by half of that or more.", "At a limiting saddle it's mostly the host's atoms that move, so its prefactor assumes a quantum of 20 meV for them."]}, "run_times": ["a perfect crystal, relaxed in r²SCAN in VASP, 4 runs (1 to 8 atoms): 74 to 867 s each on 32 vCPUs (AMD EPYC, Intel Xeon).", "a perfect crystal, relaxed in PBEsol in VASP, 3 runs (1 to 8 atoms): 35 to 683 s each on 32 vCPUs (AMD EPYC).", "a perfect crystal, relaxed in RPBE in VASP, 3 runs (1 to 8 atoms): 33 to 605 s each on 32 vCPUs (AMD EPYC, Intel Xeon).", "a perfect crystal, relaxed in r²SCAN+rVV10 in VASP, 3 runs (1 to 8 atoms): 77 to 1,125 s each on 32 vCPUs (AMD EPYC).", "a reference gas, relaxed in r²SCAN in VASP, with its vibrations, 3 runs (2 atoms): 191 to 381 s each on 16 vCPUs (AMD EPYC, Intel Xeon).", "a reference gas, relaxed in PBEsol in VASP, with its vibrations, 3 runs (2 atoms): 65 to 195 s each on 16 vCPUs (AMD EPYC).", "a reference gas, relaxed in RPBE in VASP, with its vibrations, 3 runs (2 atoms): 65 to 102 s each on 16 vCPUs (AMD EPYC).", "a reference gas, relaxed in r²SCAN+rVV10 in VASP, with its vibrations, 3 runs (2 atoms): 435 to 550 s each on 16 vCPUs (AMD EPYC, Intel Xeon).", "single points in r²SCAN and r²SCAN+rVV10 in VASP, with Bader charges by critic2, and r²SCAN's levels on the fine mesh, 9 runs (96 to 97 atoms): 1,524 to 5,968 s each on 32 vCPUs (AMD EPYC, Intel Xeon).", "a PBEsol single point in VASP, on the coarse mesh, 9 runs (96 to 97 atoms): 314 to 1,206 s each on 16 vCPUs (AMD EPYC, Intel Xeon).", "a RPBE single point in VASP, on the coarse mesh, 9 runs (96 to 97 atoms): 437 to 953 s each on 16 vCPUs (AMD EPYC, Intel Xeon).", "a search for forms and paths with the learned potential PET-OMat-S 1.0, which only proposes structures (97 atoms): 1,460 s on 8 vCPUs (AMD EPYC).", "a search for forms and paths with the learned potential PET-MAD-S 1.6, which only proposes structures (97 atoms): 2,069 s on 8 vCPUs (AMD EPYC).", "the choice of the next runs, with any further paths from the learned potential PET-OMat-S 1.0, 17 runs: 3 to 259 s each on 4 vCPUs (AMD EPYC, Intel Xeon).", "a r²SCAN single point in VASP, to screen a proposed structure, 105 runs (97 atoms): 329 to 1,653 s each on 16 vCPUs (AMD EPYC, Intel Xeon).", "a r²SCAN relaxation in VASP, with the guest's force constants, 6 runs (97 atoms): 1,287 to 2,545 s each on 32 vCPUs (AMD EPYC, Intel Xeon).", "a r²SCAN search for a saddle in VASP, with the guest's force constants and a descent to its ends, 5 runs (97 atoms): 2,127 to 6,122 s each on 32 vCPUs (AMD EPYC, Intel Xeon).", "PBEsol single points in VASP, with and without spin, 2 runs (97 atoms): 1,231 to 1,234 s each on 16 vCPUs (AMD EPYC)."]}